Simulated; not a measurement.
{"property": "local vibrational modes of a defect", "host": "zinc-blende CdTe", "formula": "CdTe", "defect": "Ag on a site of Cd paired with P on a site of Te", "symbol": "Ag_Cd–P_Te", "charge": "-1", "space_group_of_the_host": "F-43m", "series": ["Local modes of P on a site of Te paired with another defect, in zinc-blende CdTe", "Local modes of Ag_Cd–P_Te in zinc-blende CdTe, by charge", "Local modes of Ag_Cd–P_Te(-1) across hosts"], "method": "Every value is calculated by DFT, and not measured, in the plane-wave PAW program VASP 6.6.1, and is in the meta-GGA r²SCAN unless it's under another method's name. The cell has 64 sites, on the lattice of r²SCAN in our DFT code, with a shifted 2×2×2 k-mesh, a cutoff of 500 eV and the PAW files Ag_sv_GW, Cd_GW, P_GW and Te_GW. Its charge has a uniform background, and its forces no correction for that. Each run began with a rough one in PBEsol, from neutral atoms, whose mismatch in charge can set off a BRMIX warning there. The form and spin that it starts from were the lowest at this charge in HSE06, in a search of many sites, shapes and spins in our DFT code, on an earlier build, in which this charge is stable for some Fermi levels. That leaves out states whose carrier spreads into the host's bands. Such a search misses a lower form in about 4% of cases. r²SCAN relaxed that start, and moved the light atom (P#1) by ±0.02 Å along three axes. The other force constants began as the perfect supercell's in r²SCAN, with guessed springs for new bonds. Those that a local mode needs were then calculated, by further moves along it, until at least 95% of it lay along calculated moves. That analysis is by our own code. To compare methods, r²SCAN, the screened hybrid HSE06 and the GGAs PBEsol and RPBE were each set to relax the defect in a cell of 64 sites with one k-point, and to move it there along the highest of those modes, up to three (only the highest of a degenerate set), allowing for a small change in their shape. All keep that one lattice. Each method's own would change its values. There is no dispersion term, spin–orbit coupling, temperature or zero-point expansion of the lattice.", "lab_check": "For modes of heavier atoms, r²SCAN passed a check against 45 measured lines in semiconductors, with none in an oxide. It found no mode for one. Its harmonic values of the rest were 2.0% off on average and 9% at worst, and its changes between defects in one host were 8% off, with the right sign in 269 of the 270 that were over 3%. HSE06 was about 2% off, and PBEsol and RPBE 3 to 4% too low. Over both H and heavier atoms, 45 isotope shifts were 4.6% off. Most of the measured lines were read in abstracts, reviews and tables, and no mode in a gap of the host's bands was among them.", "known_error": "No larger cell was tried in this host. In silicon, a cell of this size with this k-mesh mostly gave wavenumbers up to 3% lower than one of 216 sites, and another structure for H beside Pt or Ag. Harder PAW files at 950 eV changed 115 defects' modes by 0.5% on average and 7% at most. Moving every atom changed three defects' by at most 0.2%. A mode near a band's edge can count as local in one cell and not in another, and one can be missed if it's weakly localised, above all in a gap, or if it lies mostly on a displaced neighbour. Under 1,000 cm⁻¹ HSE06's values, which come from its forces, are now and then rough. ", "definitions": "A local mode here lies outside the perfect crystal's phonon bands (over 1% above their top, or in a gap and 2.5% clear of them), and has at least 30% of its kinetic energy on the light atoms and their neighbours. The defect's other atoms may have modes of their own, which are given apart, and only where they were calculated and lie over 2% above the bands. The point group is that of the atoms within about 3 Å of the defect, to 0.05 Å. Modes that it makes degenerate are given as one, at their mean, since the cell's shape and its k-points can split them, and can lower the point group too. Wavenumbers are harmonic unless they're called anharmonic, and are for each element's commonest isotope. Whether a mode shows in infrared absorption or Raman scattering isn't calculated. A light atom's force constants and own wavenumbers are with every other atom held, along its three principal axes, and aren't lines of a spectrum. Its quartiles are those of the wavenumbers among which its kinetic energy along that axis is shared once all atoms move. Inside the host's bands these are rough, since they rest mostly on the perfect crystal's force constants, and are no sharp lines. A small v is a vacancy.", "notes": ["In r²SCAN an empty level lies only 0.09 eV above a filled one of the same spin, which can soften its modes too much."], "structure_in_r²SCAN": {"shape": "One P lies on a 4-fold site of Te, with 1 Ag at 2.52 Å and 3 Cd at 2.52 to 2.53 Å. One Ag lies 0.31 Å from a 4-fold site of Cd, with 1 P at 2.52 Å and 3 Te at 2.84 to 2.85 Å. Those two atoms are 2.52 Å apart.", "point_group": "C3v", "atoms_Å": {"P#1": "0.000 0.000 0.000", "Ag#2": "1.417 1.470 -1.473", "Cd#3": "1.491 -1.441 1.441", "Cd#4": "-1.437 -1.426 -1.519", "Cd#5": "-1.438 1.518 1.426"}, "largest_force_left_eV/Å": 0.009}, "electrons_in_r²SCAN": {"net_spin_μB": 1, "moments_in_the_atoms'_spheres_μB": {"P#1": 0.22, "Ag#2": 0.09}, "least_gap_within_one_spin_at_the_k_point_eV": 0.09, "energies_of_other_net_spins_above_it_unrelaxed_with_64_sites_and_one_k_point_eV": {"3 μB": 1.91}}, "top_of_the_host's_phonon_bands_in_r²SCAN": "158 cm⁻¹, from the force constants of a perfect cell of 216 sites. Those lack the long-range field of the longest longitudinal optical waves, which may lie higher, or in a gap. Without that field a gap among the optical bands can also close, and a mode in it then isn't listed.", "local_modes": [{"r²SCAN_wavenumber_cm⁻¹": 280, "degeneracy": 2, "split_in_this_cell_into_cm⁻¹": [284, 277], "lies": "77% above the host's phonon bands", "shares_of_its_kinetic_energy": {"P#1": 0.87, "Cd#3": 0.04, "Cd#5": 0.04, "Cd#4": 0.04}, "by_method_with_64_sites_and_one_k_point_cm⁻¹": {"r²SCAN": 294, "HSE06": 289, "PBEsol": 287, "RPBE": 296}, "methods'_range_as_%_of_their_mean": 3.3}, {"r²SCAN_wavenumber_cm⁻¹": 236, "degeneracy": 1, "lies": "49% above the host's phonon bands", "shares_of_its_kinetic_energy": {"P#1": 0.84, "Ag#2": 0.05, "Cd#4": 0.04, "Cd#5": 0.04, "Cd#3": 0.02}, "moves_for_a_longest_of_1": {"P#1": "-0.67 -0.53 0.52", "Ag#2": "0.06 0.08 -0.08", "Cd#3": "-0.05 0.05 -0.05", "Cd#4": "0.07 0.06 0.07", "Cd#5": "0.07 -0.06 -0.06"}, "changes_of_bonds_with_those_moves": {"P#1–Ag#2": 1.12, "P#1–Cd#3": -0.29, "P#1–Cd#5": -0.47, "P#1–Cd#4": -0.48}, "direction_of_P#1's_move": "7° from a ⟨111⟩ direction", "by_method_with_64_sites_and_one_k_point_cm⁻¹": {"r²SCAN": 244, "HSE06": 208, "PBEsol": 256, "RPBE": 256}, "methods'_range_as_%_of_their_mean": 20.1}], "light_atoms_in_r²SCAN": [{"atom": "P#1", "neighbours_Å": {"Ag#2": 2.518, "Cd#3": 2.525, "Cd#5": 2.531, "Cd#4": 2.531}, "principal_axes": [{"axis": "0.74 -0.49 0.47", "force_constant_eV/Å²": 8.06, "own_wavenumber_cm⁻¹": 266, "quartiles_cm⁻¹": [280, 280, 280]}, {"axis": "0.01 0.70 0.72", "force_constant_eV/Å²": 7.62, "own_wavenumber_cm⁻¹": 259, "quartiles_cm⁻¹": [280, 280, 280]}, {"axis": "0.68 0.52 -0.52", "force_constant_eV/Å²": 5.48, "own_wavenumber_cm⁻¹": 219, "quartiles_cm⁻¹": [240, 240, 240]}]}], "bonds_by_method_with_64_sites_and_one_k_point_Å": {"P#1–Ag#2": {"r²SCAN": 2.506, "HSE06": 2.6, "PBEsol": 2.481, "RPBE": 2.491}}, "host_crystal": {"primitive_cell_Å": ["3.2787 -3.2787 0.0000", "-3.2787 0.0000 -3.2787", "3.2787 3.2787 0.0000"], "supercell_matrices": {"64 sites": [[-2, -4, -2], [-2, 0, 2], [-2, 0, -2]]}}, "run_times": ["r²SCAN relaxation, force constants and local modes, in VASP, in the small cell, on a 2×2×2 k-mesh (64 atoms): 7,181 s on 32 vCPUs (Intel Xeon).", "r²SCAN relaxation and displacements, in VASP, in the small cell (64 atoms): 1,386 s on 32 vCPUs (Intel Xeon).", "HSE06 relaxation and displacements, in VASP, in the small cell (64 atoms): 7,138 s on 32 vCPUs (AMD EPYC).", "PBEsol relaxation and displacements, in VASP, in the small cell (64 atoms): 601 s on 32 vCPUs (Intel Xeon).", "RPBE relaxation and displacements, in VASP, in the small cell (64 atoms): 574 s on 32 vCPUs (AMD EPYC).", "r²SCAN single point at another spin, in VASP, in the small cell (64 atoms): 146 s on 32 vCPUs (Intel Xeon)."]}